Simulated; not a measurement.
{"formula": "RbSc3O5", "space_group": "Pnma", "property": "band gap", "method": {"name": "HSE06, without phonons or spin–orbit coupling, but for the values that name the coupling", "program": "dft", "known_error": "In our tests on crystals other than halides to which it gave 4 to 6 eV, HSE06 missed 14 measured band gaps by 0.4 eV on average, nearly always too narrow, and 28 edges of absorption by as much, either way."}, "values": {"band_gap_eV": 5.62, "gap_type": "direct", "valence_top_at": "Γ", "conduction_bottom_at": "Γ", "least_direct_gap_eV": 5.62, "band_gap_with_spin_orbit_eV": 5.62}, "structure": {"cell": {"a": 9.76, "b": 3.197, "c": 16.1}, "sites": [["Rb", "4c", 0.0386, 0.25, 0.1251], ["Sc", "4c", 0.0963, 0.25, 0.6618], ["Sc", "4c", 0.1935, 0.25, 0.3173], ["Sc", "4c", 0.3487, 0.25, 0.9883], ["O", "4c", 0.0249, 0.25, 0.4203], ["O", "4c", 0.2215, 0.25, 0.5544], ["O", "4c", 0.2228, 0.25, 0.8897], ["O", "4c", 0.3203, 0.25, 0.2179], ["O", "4c", 0.4218, 0.25, 0.7715]], "relaxed_in": "r²SCAN", "starting_structure": "a guess, made by putting other elements into another crystal's structure, and relaxing or resizing it with learned potentials"}, "ground_state": {"method": "r²SCAN", "program": "dft", "energy_above_hull_meV_per_atom": 0, "band_gap_eV": 4.43, "magnetic_order": "none"}, "notes_on_the_results": {"notes": ["Spin–orbit coupling doesn't change the gap in r²SCAN on this structure, and so is taken not to change HSE06's."]}, "run_times": {"this_property": ["HSE06 single point with band energies (36 atoms, 10 k-points, bands at 7 k-points): 40 s on 16 vCPUs (Intel Xeon).", "r²SCAN+SOC single point with band energies (36 atoms, 20 k-points, with a search for the band edges over many further k-points): 74 s on 16 vCPUs (Intel Xeon).", "Together these used 30 vCPU-minutes.", "Of these, the runs added for a study of the band edges with spin–orbit coupling (methods run: r²SCAN+SOC) used 20 vCPU-minutes.", "A calculation may also rest on runs that weren't added for it."]}}